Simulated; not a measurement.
{"material": "Pm-3m FeCo(110) on F-43m BP(110)", "family": "metals on semiconductors and insulators", "design": {"substrate": "BP", "film": "FeCo", "fit": 1}, "method": "One abrupt interface between two stoichiometric slabs in vacuum, at 0 K, with the film strained to the substrate. Indices are on the axes of each space group's standard setting. Each crystal was relaxed beforehand in r²SCAN+rVV10 in VASP. The learned potential PET-MAD ranked its faces and endings, and with D3 chose the arrangement, and but for magnetic metals and some other magnets set the film's thinning and inner displacements and each slab's far face, which DFT holds as they are. r²SCAN+rVV10 in our DFT code (PAW, 480 eV, dipole correction) relaxed up to 6 Å on each side of the interface, and the same atoms of each slab alone, for up to three pairs of endings. The values are those of the pair with the highest work of separation less the cost of its two cuts, which is the potential's less what the bare slabs gain in DFT. Band edges are those of the unstrained bulk crystals in HSE06, plus any spin–orbit shift from r²SCAN in VASP, lined up by the atoms' potentials in each slab's middle, and followed to the interface along any field there.", "check_against_measurements": {"summary": "The barriers were compared with published measurements on 249 pairs, whatever face was measured and with a pair's two barriers related by its measured gap, and were 0.45 eV off for electrons and 0.53 for holes (root mean square), with the largest misses on wide gaps. Their differences between two substrates under one metal beat predicting none, though for electrons only narrowly without the gaps of over 5 eV, but those between two metals on one substrate didn't: they were 0.44 eV off against 0.38, though 70% of those measured at 0.2 eV or more had the right sign. The works were compared with those of 62 pairs, mostly from liquid drops on ceramics or glass and then raised by 28% (the median by which the solid metals' calculated surface energies exceed their liquids' measured surface tensions), and were 0.76 J/m² too high on average, most of all on nitrides, SiC and diamond, and their differences were worse than predicting none (1.04 against 0.54 J/m²). The dipole is unchecked. Where two metals' barriers were calculated to differ by 0.65 eV or more, the measured difference was typically a third of that, so a ranking of metals is the calculation's, and may not hold in real contacts. The 25 electron barriers that were calculated at 0.6 eV or less, with 1.5 eV or more for holes, were 0.5 eV too low on average. About a fifth of the library was added after this comparison: most of its magnets, ordered alloys and semimetals, every crystal of over 24 atoms, and those with Pr, Nd or a noble gas. Eleven electron barriers with those metals, seven of them Cr's, were then 0.77 eV off, or 0.43 without Cr on BN, which was 2.2 eV too low. Three more were stopped unfinished.", "properties": {"electron barrier": {"bar": "missed, with an error in a change of substrate of 0.63 eV, against a bar of 0.40 and 1.31 for predicting no change", "least_change_taken_as_resolved": "0.65 eV"}, "hole barrier": {"bar": "missed, with an error in a change of substrate of 0.80 eV, against a bar of 0.40 and 1.71 for predicting no change", "least_change_taken_as_resolved": "0.8 eV"}}, "failed": {"a barrier's change between two metals on one substrate": "an error of 0.44 eV, against a bar of 0.40 and 0.38 for predicting no change", "work of separation": "an error in a change of 1.04 J/m², against a bar of 0.45 and 0.54 for predicting no change"}}, "known_limit": "Against measurements of liquid metals on crystals with a gap, this method's works of separation did worse than predicting no change. They are those of ideal, clean faces, and can be many times the measured ones, above all on diamond, SiC and nitrides. Our DFT code often warns that a k-mesh, which is shifted off Γ, lacks the crystal's symmetry. For 107 bulk crystals with that warning, the HSE06 gaps were within 0.1 eV of VASP's. Its effect on the slabs is untested.", "warnings": ["Nothing tests how far the two crystals would react in time, or whether this interface could be grown. Other faces, endings or oxygen contents can give very different values."], "substrate": {"formula": "BP", "space_group": "F-43m", "lattice_lengths_A": [4.527, 4.527, 4.527], "face": "(110)", "cells_in_the_ending": 1, "outer_planes_before_relaxing": "BP, BP at 1.6 Å", "on_the_relaxed_bare_face": "each element's outermost atom lies at a depth of 0.0 Å for P and 0.5 Å for B", "hse06_gap_eV": 1.95, "r2scan_rvv10_gap_without_spin_orbit_coupling_eV": 1.38, "spin_orbit_coupling_included": false, "bare_ionisation_energy_eV": 6.09, "bare_electron_affinity_eV": 4.14}, "film": {"formula": "FeCo", "space_group": "Pm-3m", "lattice_lengths_A": [2.828, 2.828, 2.828], "face": "(110)", "cells_in_the_ending": 1, "outer_planes_before_relaxing": "FeCo, FeCo at 2.0 Å", "on_the_relaxed_bare_face": "each element's outermost atom lies at a depth of 0.0 Å for Fe and 0.1 Å for Co", "note": "The lattice lengths are the unstrained crystal's, and the bare levels the strained film's.", "bare_work_function_eV": 5.09}, "fit": "4 cells of FeCo(110) on 3 of BP(110), with [001] along [1-1-2], in 43.5 Å² and 132 atoms; the film is strained by −2.0% and −2.0% in the plane and +2.2% along its normal", "values": {"electron_barrier_eV": 1.12, "hole_barrier_eV": 0.83, "work_of_separation_J_per_m2": 3.13, "shortest_distance_across_A": 2.02, "interface_dipole_eV": -0.17}, "standard_errors": {}, "definitions": {"electron_barrier_eV": "The substrate's conduction edge less the Fermi level.", "hole_barrier_eV": "The Fermi level less the substrate's valence edge.", "work_of_separation_J_per_m2": "The energy to part the interface into two relaxed slabs, with the film still strained.", "shortest_distance_across_A": "The shortest distance between an atom of the substrate and one of the film.", "interface_dipole_eV": "How far joining raises the film's levels against the substrate's, from where a common vacuum level puts them."}, "search": ["the learned potential PET-MAD, with D3's dispersion, relaxed 32 placings, and has a work of separation of 3.61 J/m² for this one", "BP ends, before relaxing and in one cell of its face, in BP, BP at 1.6 Å", "FeCo ends, before relaxing and in one cell of its face, in FeCo, FeCo at 2.0 Å", "the potential has no spin, and was given Cr in place of Fe and Ni in place of Co", "in the search, ferromagnetic FeCo kept its bulk's structure throughout"], "other_endings": [], "bonding": "shortest distance across 2.02 Å (Fe–B, the film's atom first); contacts within 1.17 times their covalent radii and 0.7 Å of both atoms' shortest: Fe–B 6.9 per nm² at 2.02–2.42 Å, Co–B 4.6 per nm² at 2.14–2.16 Å, Fe–P 13.8 per nm² at 2.29–2.70 Å, Co–P 9.2 per nm² at 2.35–2.40 Å", "structure": {"cell_A": [[3.201, 4.527, 0.0], [-6.402, 4.527, 0.0], [0.0, 0.0, 46.08]], "symbols": "B P B P B P B P B P B P B P B P B P B P B P B P B P B P B P B P B P B P B P B P B P B P B P B P B P B P B P B P B P B P B P B P B P B P B P B P B P B P B P B P B P B P Fe Co Fe Co Fe Co Fe Co Fe Co Fe Co Fe Co Fe Co Fe Co Fe Co Fe Co Fe Co Fe Co Fe Co Fe Co Fe Co Fe Co Fe Co Fe Co Fe Co Fe Co Fe Co Fe Co Fe Co", "substrate_atoms": 84, "positions_from_the_learned_potential_A": [[-1.6, 6.56, 7.0], [-3.2, 5.61, 6.53], [-3.2, 4.53, 8.25], [-4.8, 3.43, 8.27], [-1.6, 6.79, 9.88], [-3.2, 5.66, 9.87], [-3.2, 4.53, 11.47], [-1.6, 7.92, 11.47], [-1.6, 6.79, 13.07], [-3.2, 5.66, 13.07], [-3.2, 4.53, 14.68], [-4.8, 3.4, 14.68], [-1.6, 6.79, 16.28], [-3.2, 5.66, 16.28], [-3.2, 4.53, 17.88], [-4.8, 3.4, 17.88], [-1.6, 6.79, 19.48], [-3.2, 5.66, 19.48], [-3.2, 4.53, 21.08], [-4.8, 3.4, 21.08], [-1.6, 6.79, 22.67], [-3.2, 5.67, 22.66], [-3.19, 4.53, 24.23], [-4.79, 3.41, 24.27], [-1.58, 6.8, 25.86], [-3.17, 5.69, 25.8], [-3.19, 4.58, 27.31], [-4.79, 3.48, 27.47], [-4.8, 6.56, 7.0], [0.0, 1.09, 6.53], [0.0, 0.0, 8.25], [1.6, 3.43, 8.27], [-4.8, 6.79, 9.88], [0.0, 1.13, 9.87], [0.0, 0.0, 11.47], [1.6, 3.4, 11.47], [1.6, 2.26, 13.07], [-0.0, 1.13, 13.07], [0.0, 0.0, 14.68], [1.6, 3.4, 14.68], [1.6, 2.26, 16.28], [-0.0, 1.13, 16.28], [0.0, 0.0, 17.88], [1.6, 3.4, 17.88], [1.6, 2.26, 19.48], [-0.0, 1.13, 19.48], [0.0, 0.0, 21.08], [1.6, 3.4, 21.08], [1.6, 2.26, 22.67], [-0.0, 1.13, 22.68], [3.19, 4.52, 24.28], [1.59, 3.39, 24.26], [-4.81, 6.73, 25.81], [-0.03, 1.13, 25.89], [3.13, 4.56, 27.48], [1.62, 3.24, 27.45], [-1.6, 2.03, 7.0], [0.0, 5.61, 6.53], [0.0, 4.53, 8.25], [-1.6, 3.43, 8.27], [-1.6, 2.26, 9.88], [0.0, 5.66, 9.87], [-0.0, 4.53, 11.47], [-1.6, 3.4, 11.47], [-1.6, 2.26, 13.07], [-0.0, 5.66, 13.07], [-0.0, 4.53, 14.68], [-1.6, 3.4, 14.68], [-1.6, 2.26, 16.28], [-0.0, 5.66, 16.28], [-0.0, 4.53, 17.88], [-1.6, 3.4, 17.88], [-1.6, 2.26, 19.48], [-0.0, 5.66, 19.48], [-0.0, 4.53, 21.08], [-1.6, 3.4, 21.08], [-1.6, 2.26, 22.68], [-0.0, 5.66, 22.69], [-0.01, 4.52, 24.29], [-1.61, 3.39, 24.28], [-1.62, 2.24, 25.87], [-0.0, 5.63, 25.94], [0.05, 4.43, 27.51], [-1.65, 3.35, 27.54], [-0.0, 5.58, 39.55], [-4.0, 3.31, 39.55], [-1.6, 6.71, 37.51], [-2.4, 2.18, 37.51], [-0.0, 5.58, 35.46], [-4.0, 3.31, 35.46], [-1.6, 6.71, 33.42], [-2.4, 2.18, 33.42], [-0.0, 5.58, 31.38], [-4.0, 3.31, 31.38], [-1.6, 6.71, 29.34], [-2.4, 2.18, 29.34], [-3.2, 7.84, 39.55], [-0.8, 1.05, 39.55], [1.6, 4.44, 37.51], [-5.6, 4.44, 37.51], [-3.2, 7.84, 35.46], [-0.8, 1.05, 35.46], [1.6, 4.44, 33.42], [-5.6, 4.44, 33.42], [-3.2, 7.84, 31.38], [-0.8, 1.05, 31.38], [1.6, 4.44, 29.34], [-5.6, 4.44, 29.34], [-1.6, 3.31, 39.55], [-2.4, 5.58, 39.55], [-3.2, 4.44, 37.51], [-0.8, 4.44, 37.51], [-1.6, 3.31, 35.46], [-2.4, 5.58, 35.46], [-3.2, 4.44, 33.42], [-0.8, 4.44, 33.42], [-1.6, 3.31, 31.38], [-2.4, 5.58, 31.38], [-3.2, 4.44, 29.34], [-0.8, 4.44, 29.34], [-4.8, 5.58, 39.55], [0.8, 3.31, 39.55], [-0.0, 2.18, 37.51], [-4.0, 6.71, 37.51], [-4.8, 5.58, 35.46], [0.8, 3.31, 35.46], [-0.0, 2.18, 33.42], [-4.0, 6.71, 33.42], [-4.8, 5.58, 31.38], [0.8, 3.31, 31.38], [-0.0, 2.18, 29.34], [-4.0, 6.71, 29.34]], "relaxed_positions_A": [[-1.6, 6.56, 7.0], [-3.2, 5.61, 6.53], [-3.2, 4.53, 8.25], [-4.8, 3.43, 8.27], [-1.6, 6.79, 9.88], [-3.2, 5.66, 9.87], [-3.2, 4.53, 11.47], [-1.6, 7.92, 11.47], [-1.6, 6.79, 13.07], [-3.2, 5.66, 13.07], [-3.2, 4.53, 14.68], [-4.8, 3.4, 14.68], [-1.6, 6.79, 16.28], [-3.2, 5.66, 16.28], [-3.2, 4.53, 17.88], [-4.8, 3.4, 17.88], [-1.6, 6.79, 19.48], [-3.2, 5.66, 19.48], [-3.2, 4.53, 21.08], [-4.8, 3.4, 21.08], [-1.6, 6.79, 22.68], [-3.2, 5.66, 22.67], [-3.19, 4.52, 24.25], [-4.79, 3.4, 24.29], [-1.58, 6.78, 25.89], [-3.19, 5.69, 25.82], [-3.21, 4.54, 27.31], [-4.82, 3.46, 27.48], [-4.8, 6.56, 7.0], [0.0, 1.09, 6.53], [0.0, 0.0, 8.25], [1.6, 3.43, 8.27], [-4.8, 6.79, 9.88], [0.0, 1.13, 9.87], [0.0, 0.0, 11.47], [1.6, 3.4, 11.47], [1.6, 2.26, 13.07], [0.0, 1.13, 13.07], [0.0, 0.0, 14.68], [1.6, 3.4, 14.68], [1.6, 2.26, 16.28], [0.0, 1.13, 16.28], [0.0, 0.0, 17.88], [1.6, 3.4, 17.88], [1.6, 2.26, 19.48], [0.0, 1.13, 19.48], [0.0, 0.0, 21.08], [1.6, 3.4, 21.08], [1.6, 2.26, 22.67], [-0.0, 1.13, 22.68], [3.2, 4.52, 24.29], [1.59, 3.4, 24.26], [-4.81, 6.74, 25.8], [-0.02, 1.13, 25.91], [3.15, 4.54, 27.5], [1.63, 3.26, 27.42], [-1.6, 2.03, 7.0], [0.0, 5.61, 6.53], [0.0, 4.53, 8.25], [-1.6, 3.43, 8.27], [-1.6, 2.26, 9.88], [0.0, 5.66, 9.87], [0.0, 4.53, 11.47], [-1.6, 3.4, 11.47], [-1.6, 2.26, 13.07], [0.0, 5.66, 13.07], [0.0, 4.53, 14.68], [-1.6, 3.4, 14.68], [-1.6, 2.26, 16.28], [0.0, 5.66, 16.28], [0.0, 4.53, 17.88], [-1.6, 3.4, 17.88], [-1.6, 2.26, 19.48], [0.0, 5.66, 19.48], [0.0, 4.53, 21.08], [-1.6, 3.4, 21.08], [-1.59, 2.27, 22.69], [0.0, 5.67, 22.69], [-0.0, 4.53, 24.3], [-1.6, 3.39, 24.3], [-1.62, 2.24, 25.89], [0.01, 5.63, 25.96], [0.05, 4.44, 27.54], [-1.64, 3.37, 27.55], [0.01, 5.52, 39.52], [-3.99, 3.26, 39.52], [-1.59, 6.65, 37.48], [-2.39, 2.13, 37.48], [0.01, 5.52, 35.43], [-3.99, 3.26, 35.43], [-1.59, 6.65, 33.42], [-2.39, 2.12, 33.43], [0.02, 5.52, 31.42], [-3.99, 3.25, 31.42], [-1.59, 6.63, 29.39], [-2.37, 2.14, 29.43], [-3.19, 7.78, 39.52], [-0.79, 0.99, 39.52], [1.61, 4.39, 37.48], [-5.59, 4.39, 37.48], [-3.19, 7.78, 35.43], [-0.79, 0.99, 35.43], [1.62, 4.39, 33.41], [-5.59, 4.39, 33.41], [-3.2, 7.78, 31.4], [-0.78, 1.0, 31.38], [1.6, 4.48, 29.35], [-5.62, 4.39, 29.48], [-1.59, 3.26, 39.52], [-2.39, 5.52, 39.52], [-3.19, 4.39, 37.48], [-0.79, 4.39, 37.48], [-1.59, 3.26, 35.43], [-2.39, 5.52, 35.43], [-3.19, 4.39, 33.42], [-0.78, 4.39, 33.42], [-1.6, 3.25, 31.42], [-2.39, 5.52, 31.41], [-3.2, 4.39, 29.32], [-0.79, 4.43, 29.51], [-4.79, 5.52, 39.52], [0.81, 3.26, 39.52], [0.01, 2.13, 37.48], [-3.99, 6.65, 37.48], [-4.79, 5.52, 35.43], [0.81, 3.26, 35.43], [0.01, 2.13, 33.41], [-3.99, 6.65, 33.42], [-4.78, 5.53, 31.38], [0.81, 3.26, 31.38], [0.02, 2.09, 29.24], [-4.0, 6.65, 29.39]], "largest_force_eV_per_A": 0.119}, "run_times": ["structure search with the learned potential PET-MAD and D3 (132 atoms): 400 s on 16 vCPUs (AMD EPYC).", "r²SCAN+rVV10 potentials and edges of a bulk crystal in our DFT code (2 atoms): 6 s on 16 vCPUs (Intel Xeon).", "HSE06 band edges of a bulk crystal in our DFT code (2 atoms): 7 s on 16 vCPUs (Intel Xeon).", "r²SCAN+rVV10 relaxation of a slab in our DFT code, 3 runs (48 to 132 atoms): 44 to 2,321 s each on 16 vCPUs (AMD EPYC).", "r²SCAN+rVV10 single point of a slab in our DFT code, 3 runs (48 to 132 atoms): 46 to 495 s each on 16 vCPUs (AMD EPYC)."]}